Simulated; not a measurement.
{"series": "Local modes of C_O–Mg_Hf(-1) across hosts", "what_changes": "the host", "about": "These values are gathered from the members' own records, and the series may have further members that aren't given here. A pair of members is compared in the methods that have both. The methods disagree on it if two put it in opposite orders, each by more than any stated margin, and it's otherwise too close to tell if one is within that margin. Signs are counted likewise. A percentage is null where the mean size is within the margin. Agreement between methods doesn't show that they're right.", "quantities": [{"quantity": "the harmonic wavenumber of the highest local vibrational mode of the defect's light atoms and their neighbours, in cm⁻¹", "methods_and_checks": ["Plane-wave PAW DFT in VASP, by finite displacements, in cells of 64 to 224 sites. Each method relaxes the defect itself, on one fixed lattice. A mode counts as local only outside the host's phonon bands, so a defect with none may still vibrate faster than one whose mode lies in a gap between them. Another method's value is for the mode that is highest in r²SCAN, though it may not be that method's own highest. It's r²SCAN's value times their ratio, which may be from a smaller cell or fewer k-points. A small v is a vacancy. For modes of heavier atoms, r²SCAN passed a check against 45 measured lines in semiconductors, with none in an oxide. It found no mode for one. Its harmonic values of the rest were 2.0% off on average and 9% at worst, and its changes between defects in one host were 8% off, with the right sign in 269 of the 270 that were over 3%. HSE06 was about 2% off, and PBEsol and RPBE 3 to 4% too low."], "members": [{"member": "Hf₀.₅Zr₀.₅O₂ in hafnia's polar orthorhombic form, with Hf and Zr in alternate (001) planes", "note": "In r²SCAN it lies 28% above the host's phonon bands. The light atom with the largest share is C (63%), which is nearest to O at 1.41 Å and Hf at 2.20 Å.", "r²SCAN": 1000.0, "HSE06": 1056.0, "PBEsol": 1049.0, "RPBE": 993.0}, {"member": "polar orthorhombic HfO₂", "note": "In r²SCAN it lies 21% above the host's phonon bands. The light atom with the largest share is C (65%), which is nearest to O at 1.43 Å and Hf at 2.18 Å.", "r²SCAN": 953.0, "HSE06": 1010.0, "PBEsol": 1001.0, "RPBE": 946.0}], "agreement": {"margin": 10.0, "all methods": {"on_each_member's_sign": {"agree": 2, "disagree": 0}, "on_each_pair's_order": {"agree": 1, "disagree": 0}}, "HSE06 against r²SCAN": {"on_each_member's_sign": {"agree": 2, "disagree": 0}, "on_each_pair's_order": {"agree": 1, "disagree": 0}, "mean_difference": 56.5, "mean_absolute_difference_as_percent_of_the_mean_size": 5.8, "mean_absolute_difference_in_changes_between_members_as_percent_of_their_mean_size": 2.1}, "PBEsol against r²SCAN": {"on_each_member's_sign": {"agree": 2, "disagree": 0}, "on_each_pair's_order": {"agree": 1, "disagree": 0}, "mean_difference": 48.5, "mean_absolute_difference_as_percent_of_the_mean_size": 5.0, "mean_absolute_difference_in_changes_between_members_as_percent_of_their_mean_size": 2.1}, "RPBE against r²SCAN": {"on_each_member's_sign": {"agree": 2, "disagree": 0}, "on_each_pair's_order": {"agree": 1, "disagree": 0}, "mean_difference": -7.0, "mean_absolute_difference_as_percent_of_the_mean_size": 0.7, "mean_absolute_difference_in_changes_between_members_as_percent_of_their_mean_size": 0.0}}}]}